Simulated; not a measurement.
{"formula": "Ac3PtO6", "space_group": "P2/m", "property": "magnetic ordering temperature, exchange couplings and magnons", "method": {"name": "r²SCAN fit to collinear orders' energies, with a classical Monte Carlo", "program": "The DFT code and UppASD 6.0.2", "known_error": "On insulators in our tests, it came within a quarter of the measured ordering temperature for 8 of 17, and was mostly too high."}, "notes": ["The couplings are from the energies of collinear orders, with the relaxed crystal held. 18 runs were made, in cells of up to 40 atoms. The k-meshes have 32 to 70 points.", "The Curie–Weiss temperature is much rougher than an ordering temperature, and can have the wrong sign where couplings compete.", "With the same couplings, quantum spins S would have mean-field and Curie–Weiss temperatures (S + 1)/S times as large as these classical ones.", "The values leave out spin–orbit coupling.", "The remaining notes are on the crystal's structure and ground state.", "The magnetic orders were compared without spin–orbit coupling, which is strong on Pt, and can change which is lowest.", "r²SCAN can choose the wrong magnetic order, or give one to a crystal that really has none."], "caution": "Some of these results are doubtful; see the notes after them.", "structure": {"cell": {"a": 4.193, "b": 5.818, "c": 7.116, "beta": 103.83}, "sites": [["Pt", "1a", 0, 0, 0], ["Ac", "1c", 0, 0, 0.5], ["Ac", "2n", 0.3833, 0.5, 0.2201], ["O", "2l", 0.5, 0.2538, 0.5], ["O", "4o", 0.1346, 0.2448, 0.8399]], "relaxed_in": "r²SCAN", "starting_structure": "a guess, made by putting other elements into another crystal's structure, and relaxing or resizing it with learned potentials"}, "values": {"neel_temperature_K": null}, "ground_state": {"method": "r²SCAN", "program": "dft", "energy_above_hull_meV_per_atom": 0, "magnetic_order": "antiferromagnetic"}, "notes_on_the_results": {"notes": ["The fit is too poor for any of the figures below to be given as a value. Such a misfit comes from couplings of more than two spins, from orbitals that are filled differently in different orders, or from longer couplings than could be fitted.", "They are fitted to E = −Σ J e·e over pairs of unit vectors, so a positive J favours parallel spins. There are 6 couplings, out to 8.4 Å, which take in those of longer bonds. Of the couplings, 4 are too small to tell from none, and taken as none. The fit misses the energies by 0.44 meV per spin, where those energies span 5.2 meV per spin. The spins are Pt 1.0 μB, by the orders' net moments.", "The chief couplings in meV, each with the first atom's number of such neighbours and how their spins lie: Pt–Pt −1.49 (2 at 5.82 Å, opposed), −1.09 (2 at 7.12 Å, opposed).", "All of one atom's couplings add up to: Pt +5.15 meV. In such a sum each counts as positive where it favours this order. In the model, parallel spins lie 5.1 meV per spin above this order, with the structure held.", "In the model this order is stable against every small turn, so no spiral, canting or other order lies lower.", "In a classical Monte Carlo (UppASD) it orders at 8.2 K, against 20 K in mean field. In one direction its order has next to no stiffness, since its layers or chains are hardly coupled or since couplings cancel, and a lone layer or chain of such spins never quite orders. So the Monte Carlo's figure is only an estimate: the temperature at which the order spreads across the finite sample that was simulated, or across one of its layers. Whether and where the real crystal orders would depend on its anisotropy and on quantum fluctuations, which are left out. The Curie–Weiss temperature is −20 K for these classical spins.", "Magnons, by UppASD's linear spin-wave theory without anisotropy: their band is 10 meV wide, and long waves travel at 7.2 km/s in the fastest direction. The long waves' speed in the slowest direction couldn't be settled.", "The remaining notes are on the crystal's structure and ground state.", "Without a U, the gap in r²SCAN of a compound with moments on an open d shell can be several times too narrow."]}, "run_times": {"this_property": ["r²SCAN single point, 18 runs (spin-polarised): from 15 s (20 atoms, 63 k-points) to 2.2 min (40 atoms, 32 k-points) on 16 vCPUs, summing to 14 min.", "UppASD, classical Heisenberg Monte Carlo temperature scan with the model's ground state and spin waves (2 spins and 4 couplings per cell, supercells of some thousands of spins): 32 s on 16 vCPUs (Intel Xeon).", "Together these used 3.8 vCPU-hours."]}}